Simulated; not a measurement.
{"material": "Cmcm TlI(010) on F-43m ZnS(110)", "family": "junctions of semiconductors and insulators", "design": {"substrate": "ZnS", "film": "TlI", "fit": 1}, "method": "One abrupt interface between two stoichiometric slabs in vacuum, at 0 K, with the film strained to the substrate. Indices are on the axes of each space group's standard setting. Each crystal was relaxed beforehand in r²SCAN+rVV10 in VASP. The learned potential PET-MAD ranked its faces and endings, and with D3 chose the arrangement, and but for magnetic metals and some other magnets set the film's thinning and inner displacements and each slab's far face, which DFT holds as they are. r²SCAN+rVV10 in our DFT code (PAW, 480 eV, dipole correction) relaxed up to 6 Å on each side of the interface, and the same atoms of each slab alone, for up to three pairs of endings. The values are those of the pair with the highest work of separation less the cost of its two cuts, which is the potential's less what the bare slabs gain in DFT. Band edges are those of the unstrained bulk crystals in HSE06, plus any spin–orbit shift, lined up by the atoms' potentials in each slab's middle, and followed to the interface along any field there. The spin–orbit shifts of TlI are HSE06's own, on that build. They're how far the whole zone's edges move, against the mean potential, when the coupling is turned on. The spin–orbit shifts of ZnS are from r²SCAN in VASP.", "check_against_measurements": {"summary": "The valence offsets were compared with published measurements on 103 pairs, whatever face was measured, and the conduction offsets on 40, many of them derived from measured gaps. They were 0.91 and 0.93 eV off (root mean square). Half of the valence offsets were within 0.38 eV, but 19 missed by over 1 eV, and the worst by 3.9 eV. Sorted afterwards, those with a face that is said to be made neutral by a partly filled plane, or with a warning of a field, did no better than predicting no change, and those with a gap of over 6 eV were about 1.2 eV off. The work and the dipole are unchecked. About a fifth of the library was added after this comparison: most of its magnets, ordered alloys and semimetals, every crystal of over 24 atoms, and those with Pr, Nd or a noble gas.", "properties": {"valence offset": {"bar": "missed, with a mean error in a change of 0.92 eV, against a bar of 0.35 and 1.76 for predicting no change", "least_change_taken_as_resolved": "0.95 eV"}, "conduction offset": {"bar": "missed, with a mean error in a change of 0.70 eV, against a bar of 0.35 and 1.42 for predicting no change", "least_change_taken_as_resolved": "0.95 eV"}}}, "known_limit": "Our DFT code often warns that a k-mesh, which is shifted off Γ, lacks the crystal's symmetry. For 107 bulk crystals with that warning, the HSE06 gaps were within 0.1 eV of VASP's. Its effect on the slabs is untested.", "warnings": ["Nothing tests how far the two crystals would react in time, or whether this interface could be grown. Other faces, endings or oxygen contents can give very different values."], "caution": "Some of these results are doubtful; see the notes after them.", "substrate": {"formula": "ZnS", "space_group": "F-43m", "lattice_lengths_A": [5.37, 5.37, 5.37], "face": "(110)", "cells_in_the_ending": 1, "outer_planes_before_relaxing": "ZnS, ZnS at 1.9 Å", "on_the_relaxed_bare_face": "each element's outermost atom lies at a depth of 0.0 Å for S and 0.6 Å for Zn", "hse06_gap_eV": 3.4, "r2scan_rvv10_gap_without_spin_orbit_coupling_eV": 2.7, "spin_orbit_coupling_included": true, "bare_ionisation_energy_eV": 6.79, "bare_electron_affinity_eV": 3.39}, "film": {"formula": "TlI", "space_group": "Cmcm", "lattice_lengths_A": [4.593, 12.852, 5.215], "face": "(010)", "cells_in_the_ending": 1, "outer_planes_before_relaxing": "Tl, I at 0.4 Å", "on_the_relaxed_bare_face": "each element's outermost atom lies at a depth of 0.0 Å for Tl and 0.2 Å for I", "note": "The lattice lengths are the unstrained crystal's, and the bare levels the strained film's.", "hse06_gap_eV": 2.14, "r2scan_rvv10_gap_without_spin_orbit_coupling_eV": 2.4, "spin_orbit_coupling_included": true, "bare_ionisation_energy_eV": 5.39, "bare_electron_affinity_eV": 3.25}, "fit": "4 cells of TlI(010) on 5 of ZnS(110), with [001] along [001], in 102.0 Å² and 148 atoms; the film is strained by +3.4% and +3.0% in the plane and −1.4% along its normal", "values": {"valence_offset_eV": 0.53, "conduction_offset_eV": -0.74, "work_of_separation_J_per_m2": 0.34, "shortest_distance_across_A": 2.85, "interface_dipole_eV": -0.87, "alignment": "straddling (type I), with the lower conduction edge in TlI and the higher valence edge in TlI"}, "standard_errors": {}, "definitions": {"valence_offset_eV": "The film's valence edge less the substrate's.", "conduction_offset_eV": "The film's conduction edge less the substrate's.", "work_of_separation_J_per_m2": "The energy to part the interface into two relaxed slabs, with the film still strained.", "shortest_distance_across_A": "The shortest distance between an atom of the substrate and one of the film.", "interface_dipole_eV": "How far joining raises the film's levels against the substrate's, from where a common vacuum level puts them."}, "search": ["the learned potential PET-MAD, with D3's dispersion, relaxed 32 placings, and has a work of separation of 0.34 J/m² for this one", "ZnS ends, before relaxing and in one cell of its face, in ZnS, ZnS at 1.9 Å", "TlI ends, before relaxing and in one cell of its face, in Tl, I at 0.4 Å"], "other_endings": [], "bonding": "shortest distance across 2.85 Å (I–Zn, the film's atom first); contacts within 1.17 times their covalent radii and 0.7 Å of both atoms' shortest: I–Zn 2.9 per nm² at 2.85–2.91 Å", "structure": {"cell_A": [[0.0, 5.37, 0.0], [-18.987, 0.0, 0.0], [0.0, 0.0, 50.4]], "symbols": "Zn S Zn S Zn S Zn S Zn S Zn S Zn S Zn S Zn S Zn S Zn S Zn S Zn S Zn S Zn S Zn S Zn S Zn S Zn S Zn S Zn S Zn S Zn S Zn S Zn S Zn S Zn S Zn S Zn S Zn S Zn S Zn S Zn S Zn S Zn S Zn S Zn S Zn S Zn S Zn S Zn S Zn S Zn S Zn S Zn S Zn S Zn S Zn S Zn S Zn S Tl I I Tl Tl I I Tl Tl I I Tl Tl I I Tl Tl I I Tl Tl I I Tl Tl I I Tl Tl I I Tl Tl I I Tl Tl I I Tl Tl I I Tl Tl I I Tl", "substrate_atoms": 100, "positions_from_the_learned_potential_A": [[-13.29, 3.07, 7.52], [-11.39, 4.12, 6.96], [-15.19, 5.37, 8.9], [-13.29, 1.34, 9.0], [-13.29, 2.7, 10.91], [-15.19, 4.05, 10.86], [-11.39, 5.37, 12.78], [-13.29, 1.34, 12.78], [-13.29, 2.69, 14.68], [-11.39, 4.03, 14.68], [-15.19, 0.0, 16.57], [-13.29, 1.34, 16.57], [-13.29, 2.69, 18.47], [-15.19, 4.03, 18.47], [-15.2, 0.02, 20.32], [-13.29, 1.35, 20.37], [-13.29, 2.69, 22.29], [-15.2, 4.01, 22.2], [-15.18, 0.35, 23.66], [-13.29, 1.44, 24.24], [-9.5, 3.07, 7.52], [-7.6, 4.12, 6.96], [-11.39, 5.37, 8.9], [-9.49, 1.34, 9.0], [-9.49, 2.7, 10.91], [-11.39, 4.05, 10.86], [-7.6, 5.37, 12.78], [-9.49, 1.34, 12.78], [-9.49, 2.69, 14.68], [-7.6, 4.03, 14.68], [-11.39, 0.0, 16.57], [-9.49, 1.34, 16.57], [-9.49, 2.69, 18.47], [-11.39, 4.03, 18.47], [-11.39, 0.02, 20.32], [-9.48, 1.34, 20.36], [-9.45, 2.69, 22.26], [-11.39, 4.01, 22.2], [-11.41, 0.35, 23.66], [-9.54, 1.45, 24.18], [-5.7, 3.07, 7.52], [-3.8, 4.12, 6.96], [-7.59, 5.37, 8.9], [-5.7, 1.34, 9.0], [-5.7, 2.7, 10.91], [-7.59, 4.05, 10.86], [-3.8, 5.37, 12.78], [-5.7, 1.34, 12.78], [-5.7, 2.69, 14.68], [-3.8, 4.03, 14.68], [-7.6, 0.0, 16.57], [-5.7, 1.34, 16.57], [-5.7, 2.69, 18.47], [-7.6, 4.03, 18.47], [-7.57, 5.36, 20.39], [-5.69, 1.35, 20.38], [-5.7, 2.65, 22.32], [-7.59, 4.04, 22.31], [-7.67, 0.11, 24.12], [-5.74, 1.34, 24.2], [-1.9, 3.07, 7.52], [-0.0, 4.12, 6.96], [-3.8, 5.37, 8.9], [-1.9, 1.34, 9.0], [-1.9, 2.7, 10.91], [-3.8, 4.05, 10.86], [-0.0, 5.37, 12.78], [-1.9, 1.34, 12.78], [-1.9, 2.69, 14.68], [-0.0, 4.03, 14.68], [-3.8, 0.0, 16.57], [-1.9, 1.34, 16.57], [-1.9, 2.69, 18.47], [-3.8, 4.03, 18.47], [-3.8, 5.35, 20.41], [-1.91, 1.35, 20.38], [-1.9, 2.65, 22.32], [-3.8, 4.0, 22.32], [-3.8, 0.11, 24.12], [-1.87, 1.34, 24.2], [-17.09, 3.07, 7.52], [-15.19, 4.12, 6.96], [-18.99, 5.37, 8.9], [-17.09, 1.34, 9.0], [-17.09, 2.7, 10.91], [-18.99, 4.05, 10.86], [-15.19, 5.37, 12.78], [-17.09, 1.34, 12.78], [-17.09, 2.69, 14.68], [-15.19, 4.03, 14.68], [0.0, 0.0, 16.57], [-17.09, 1.34, 16.57], [-17.09, 2.69, 18.47], [0.0, 4.03, 18.47], [-0.02, 5.36, 20.39], [-17.1, 1.34, 20.36], [-17.14, 2.69, 22.26], [-0.01, 4.03, 22.3], [-18.92, 0.11, 24.12], [-17.05, 1.45, 24.18], [-18.14, 4.53, 43.44], [-1.53, 1.86, 43.19], [-18.14, 4.55, 40.16], [-1.53, 1.86, 39.88], [-1.52, 4.54, 37.12], [-18.13, 1.86, 36.78], [-15.76, 4.54, 33.82], [-18.13, 1.86, 33.48], [-18.12, 4.54, 30.53], [-1.52, 1.85, 30.56], [-18.33, 4.46, 26.7], [-1.54, 1.86, 27.09], [-3.9, 4.53, 43.44], [-6.28, 1.86, 43.19], [-3.9, 4.55, 40.16], [-6.28, 1.86, 39.88], [-6.27, 4.54, 37.12], [-3.89, 1.86, 36.78], [-1.52, 4.54, 33.82], [-3.89, 1.86, 33.48], [-3.88, 4.55, 30.61], [-6.26, 1.86, 30.56], [-3.8, 4.45, 26.75], [-6.06, 1.86, 27.1], [-8.65, 4.53, 43.44], [-11.03, 1.86, 43.19], [-8.64, 4.55, 40.16], [-11.02, 1.86, 39.88], [-11.01, 4.54, 37.12], [-8.64, 1.86, 36.78], [-6.27, 4.54, 33.82], [-8.64, 1.86, 33.48], [-8.63, 4.55, 30.55], [-10.99, 1.85, 30.45], [-8.26, 4.46, 26.7], [-11.01, 2.0, 26.96], [-13.4, 4.53, 43.44], [-15.77, 1.86, 43.19], [-13.39, 4.55, 40.16], [-15.77, 1.86, 39.88], [-15.76, 4.54, 37.12], [-13.39, 1.86, 36.78], [-11.01, 4.54, 33.82], [-13.39, 1.86, 33.48], [-13.38, 4.54, 30.75], [-15.77, 1.86, 30.43], [-13.31, 4.62, 27.44], [-15.59, 2.0, 26.96]], "relaxed_positions_A": [[-13.29, 3.07, 7.52], [-11.39, 4.12, 6.96], [-15.19, 5.37, 8.9], [-13.29, 1.34, 9.0], [-13.29, 2.7, 10.91], [-15.19, 4.05, 10.86], [-11.39, 5.37, 12.78], [-13.29, 1.34, 12.78], [-13.29, 2.69, 14.68], [-11.39, 4.03, 14.68], [-15.19, 0.0, 16.57], [-13.29, 1.34, 16.57], [-13.29, 2.69, 18.47], [-15.19, 4.03, 18.47], [-15.2, 0.02, 20.33], [-13.29, 1.36, 20.38], [-13.29, 2.7, 22.3], [-15.19, 4.02, 22.22], [-15.17, 0.35, 23.69], [-13.29, 1.46, 24.26], [-9.5, 3.07, 7.52], [-7.6, 4.12, 6.96], [-11.39, 5.37, 8.9], [-9.49, 1.34, 9.0], [-9.49, 2.7, 10.91], [-11.39, 4.05, 10.86], [-7.6, 5.37, 12.78], [-9.49, 1.34, 12.78], [-9.49, 2.69, 14.68], [-7.6, 4.03, 14.68], [-11.39, 0.0, 16.57], [-9.49, 1.34, 16.57], [-9.49, 2.69, 18.47], [-11.39, 4.03, 18.47], [-11.39, 0.02, 20.32], [-9.48, 1.35, 20.37], [-9.46, 2.69, 22.28], [-11.39, 4.02, 22.21], [-11.41, 0.35, 23.68], [-9.55, 1.46, 24.21], [-5.7, 3.07, 7.52], [-3.8, 4.12, 6.96], [-7.59, 5.37, 8.9], [-5.7, 1.34, 9.0], [-5.7, 2.7, 10.91], [-7.59, 4.05, 10.86], [-3.8, 5.37, 12.78], [-5.7, 1.34, 12.78], [-5.7, 2.69, 14.68], [-3.8, 4.03, 14.68], [-7.6, 0.0, 16.57], [-5.7, 1.34, 16.57], [-5.7, 2.69, 18.47], [-7.6, 4.03, 18.47], [-7.58, 5.36, 20.39], [-5.69, 1.35, 20.38], [-5.7, 2.65, 22.33], [-7.59, 4.04, 22.31], [-7.68, 0.13, 24.11], [-5.74, 1.33, 24.22], [-1.9, 3.07, 7.52], [-0.0, 4.12, 6.96], [-3.8, 5.37, 8.9], [-1.9, 1.34, 9.0], [-1.9, 2.7, 10.91], [-3.8, 4.05, 10.86], [0.0, 5.37, 12.78], [-1.9, 1.34, 12.78], [-1.9, 2.69, 14.68], [0.0, 4.03, 14.68], [-3.8, 0.0, 16.57], [-1.9, 1.34, 16.57], [-1.9, 2.69, 18.47], [-3.8, 4.03, 18.47], [-3.8, 5.35, 20.41], [-1.91, 1.35, 20.38], [-1.9, 2.65, 22.33], [-3.8, 4.0, 22.33], [-3.8, 0.1, 24.13], [-1.86, 1.33, 24.22], [-17.09, 3.07, 7.52], [-15.19, 4.12, 6.96], [-18.99, 5.37, 8.9], [-17.09, 1.34, 9.0], [-17.09, 2.7, 10.91], [-18.99, 4.05, 10.86], [-15.19, 5.37, 12.78], [-17.09, 1.34, 12.78], [-17.09, 2.69, 14.68], [-15.19, 4.03, 14.68], [0.0, 0.0, 16.57], [-17.09, 1.34, 16.57], [-17.09, 2.69, 18.47], [0.0, 4.03, 18.47], [-0.02, 5.36, 20.39], [-17.1, 1.35, 20.37], [-17.13, 2.69, 22.28], [-0.01, 4.03, 22.31], [-18.9, 0.13, 24.11], [-17.04, 1.46, 24.21], [-18.15, 4.54, 43.33], [-1.54, 1.87, 43.07], [-18.14, 4.55, 40.04], [-1.53, 1.86, 39.76], [-1.52, 4.55, 37.0], [-18.14, 1.86, 36.66], [-15.76, 4.55, 33.71], [-18.14, 1.86, 33.37], [-18.13, 4.55, 30.45], [-1.56, 1.86, 30.53], [-18.25, 4.44, 26.74], [-1.5, 1.87, 27.11], [-3.91, 4.54, 43.33], [-6.28, 1.87, 43.07], [-3.9, 4.55, 40.04], [-6.28, 1.86, 39.76], [-6.27, 4.55, 37.0], [-3.9, 1.86, 36.66], [-1.52, 4.55, 33.71], [-3.9, 1.86, 33.37], [-3.88, 4.55, 30.58], [-6.24, 1.86, 30.53], [-3.79, 4.44, 26.78], [-6.09, 1.87, 27.12], [-8.65, 4.54, 43.33], [-11.03, 1.87, 43.07], [-8.65, 4.55, 40.04], [-11.03, 1.86, 39.76], [-11.02, 4.55, 37.0], [-8.64, 1.86, 36.66], [-6.27, 4.55, 33.71], [-8.64, 1.86, 33.37], [-8.62, 4.55, 30.47], [-10.96, 1.86, 30.35], [-8.32, 4.44, 26.73], [-11.06, 2.0, 26.94], [-13.4, 4.54, 43.33], [-15.78, 1.87, 43.07], [-13.39, 4.55, 40.04], [-15.77, 1.86, 39.76], [-15.76, 4.55, 37.0], [-13.39, 1.86, 36.66], [-11.02, 4.55, 33.71], [-13.39, 1.86, 33.37], [-13.37, 4.55, 30.66], [-15.8, 1.86, 30.34], [-13.32, 4.6, 27.36], [-15.55, 2.0, 26.94]], "largest_force_eV_per_A": 0.055}, "notes_on_the_results": {"warnings": ["The comparison with measurements had no search of the whole zone, and took every spin–orbit shift from r²SCAN, so it doesn't test how the edges of TlI are found here."]}, "run_times": ["structure search with the learned potential PET-MAD and D3 (148 atoms): 175 s on 16 vCPUs (Intel Xeon).", "r²SCAN+rVV10 potentials and edges of a bulk crystal in our DFT code, 2 runs (2 to 4 atoms): 4 to 6 s each on 16 vCPUs (AMD EPYC).", "HSE06 band edges of a bulk crystal in our DFT code, 2 runs (2 to 4 atoms): 9 to 13 s each on 16 vCPUs (AMD EPYC, Intel Xeon).", "r²SCAN+rVV10 relaxation of a slab in our DFT code, 3 runs (48 to 148 atoms): 131 to 594 s each on 16 vCPUs (Intel Xeon).", "r²SCAN+rVV10 single point of a slab in our DFT code, 3 runs (48 to 148 atoms): 57 to 295 s each on 16 vCPUs (Intel Xeon).", "HSE06 band edges of ZnS, at listed points and over the zone, in our DFT code (2 atoms): 8 s on 16 vCPUs (AMD EPYC).", "HSE06 band edges of TlI, at listed points and over the zone, in our DFT code (4 atoms): 14 s on 16 vCPUs (Intel Xeon).", "HSE06 band edges of TlI over the zone, without and with spin–orbit coupling, each started from r²SCAN, in our DFT code (4 atoms): 87 s on 16 vCPUs (Intel Xeon)."]}